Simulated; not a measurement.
{"formula": "CsCe2S6", "space_group": "Amm2", "property": "plasma frequency and Fermi velocity", "method": {"name": "r²SCAN+rVV10", "program": "The DFT code and BoltzTraP2 26.3.1", "known_error": "In our tests on 28 metals, its plasma frequencies missed the measured ones by 13% in the median and were mostly too high, most of all in the magnets Fe and FeSn, at 1.7 and 2.6 times the measured."}, "notes": ["BoltzTraP2 interpolated the bands from 385 irreducible k-points. The sums over the Fermi surface are at 300 K, without spin–orbit coupling. The plasma frequency is Drude's, unscreened. All electrons are taken to have one mean free path λ, which isn't calculated. Correlations that make electrons heavier are left out.", "These are the figures of the magnetic order that is given, and can change much with that order.", "Where Ce's 4f states lie at the Fermi level, their correlation can make the real velocity and plasma frequency far lower.", "The remaining notes are on the crystal's structure and ground state.", "r²SCAN leaves the 4f electron of trivalent Ce at the Fermi level, which can make an insulator a metal. A partly filled 4f shell has several states in r²SCAN, and a calculation can end in one that is up to 0.1 eV per atom above the lowest.", "r²SCAN+rVV10 can give a metal moments that are too large, or that the real one lacks, and can choose the wrong order."], "caution": "Some of these results are doubtful; see the notes after them.", "values": {"plasma_frequency_eV": 0.62, "rms_fermi_velocity_1e5_m_per_s": 0.89, "resistivity_times_mean_free_path_1e-16_ohm_m2": 120, "lowest_plasma_frequency_eV": 0.02, "highest_plasma_frequency_eV": 1.07, "resistivity_times_mean_free_path_along_best_axis_1e-16_ohm_m2": 40.1, "resistivity_times_mean_free_path_along_worst_axis_1e-16_ohm_m2": null, "spin_polarisation_of_current_percent": 100}, "structure": {"cell": {"a": 5.442, "b": 4.098, "c": 22.528}, "sites": [["Cs", "2a", 0, 0, 0], ["Ce", "2a", 0, 0, 0.1974], ["Ce", "2b", 0.5, 0, 0.8183], ["S", "2a", 0, 0, 0.7826], ["S", "2b", 0.5, 0, 0.2337], ["S", "4c", 0.1919, 0, 0.6206], ["S", "4c", 0.3089, 0, 0.3955]], "relaxed_in": "r²SCAN+rVV10", "starting_structure": "a guess, made by putting other elements into another crystal's structure, and relaxing or resizing it with learned potentials"}, "ground_state": {"method": "r²SCAN+rVV10", "program": "dft", "energy_above_hull_meV_per_atom": 0, "magnetic_order": "ferromagnetic", "kind_of_order_is_decided_in_this_method": false}, "notes_on_the_results": {"notes": ["The plasma frequency is 1.07 eV along b, 0.05 along a and 0.02 along c, with a root mean square of 0.62.", "The resistivity times λ is 40.1 × 10⁻¹⁶ Ω m² along b, 17000 along a and over 100000 along c, with a harmonic mean of 120. A product of over 999 isn't given as a value, since it is only rough, and the k-mesh's noise can make it far too low.", "The mean plasma frequency is 0.62 eV for the majority spin and 0.00 eV for the minority spin, which add in squares. In these sums the two spins have 0.51 and 0.00 states per eV and atom. With one relaxation time, the current's spin polarisation is 100%, in favour of the majority spin.", "A plasma frequency under 0.2 eV may be mostly the k-mesh's noise.", "Its free electrons move almost only along one direction. Such a metal often opens a gap by a Peierls distortion, which needs a larger cell or less symmetry than the relaxation allows.", "The remaining notes are on the crystal's structure and ground state.", "The magnetic order is undecided, since the lowest states are too close to rank with confidence."]}, "run_times": {"this_property": ["r²SCAN+rVV10 single point with band energies, 5 runs (9 atoms, 480 k-points, spin-polarised): from 41 s (bands at 68 k-points) to 95 s (bands at 320 k-points) on 16 vCPUs (Intel Xeon), summing to 5.3 min.", "BoltzTraP2, band interpolation and Boltzmann transport, 3 runs (9 atoms, 6 bands): from 2 s (385 irreducible k-points) to 7 s (68 irreducible k-points) on 4 vCPUs (AMD EPYC), summing to 12 s.", "Together these used 85 vCPU-minutes."]}}